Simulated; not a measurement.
{"series": "The ideal strength of zinc-blende InP in shear on (1 1 1) along [1 1 -2], with a guest on 1 of 8 In sites", "what_changes": "the guest", "about": "These values are gathered from the members' own records, and the series may have further members that aren't given here. A pair of members is compared in the methods that have both. The methods disagree on it if two put it in opposite orders, each by more than any stated margin, and it's otherwise too close to tell if one is within that margin. Signs are counted likewise. A percentage is null where the mean size is within the margin. Agreement between methods doesn't show that they're right.", "quantities": [{"quantity": "the peak stress, in GPa", "methods_and_checks": ["The ideal strength is the first peak of the true stress against the engineering strain, along a path that keeps the cell's periodicity and the symmetry that the load leaves. It is an upper bound for a crystal with no defects, and real ones usually fail far below it. But where a guest's first peak comes at under 65% of the strain of the pure host's, its path is followed on, and a clearly higher peak is given in its place, unless the cell keeps a strain of over 5% along the load, or a change in energy of over 0.2 eV, once it's unloaded from there. Each functional followed its own path in VASP 6.6.1 (a patched build), but any value of HSE06's is an estimate from a single point. Earlier instabilities were tested only in the pure host. Values of this sort haven't been checked against measurements."], "members": [{"member": "Be", "r2SCAN": 4.94, "PBEsol": 4.17, "RPBE": 4.55, "HSE06": 5.39}, {"member": "B", "r2SCAN": 4.39, "PBEsol": 3.66, "RPBE": 3.86, "HSE06": 4.72}, {"member": "C", "note": "HSE06's estimate is rough, since on its coarser k-mesh the same estimate of r²SCAN's own stress is 20% off. In r²SCAN the structure changes abruptly, or the stress dips, just past 3.0% strain and 0.16 GPa, so its highest stress may be another form's. In PBEsol the structure changes abruptly, or the stress dips, just past 35.0% strain and 1.92 GPa, so its highest stress may be another form's. The guest's cell distorts with no load, and only one of that distortion's orientations to the load was followed.", "r2SCAN": 2.73, "PBEsol": 2.03, "RPBE": 2.4, "HSE06": 2.98}, {"member": "Mg", "r2SCAN": 3.97, "PBEsol": 3.22, "RPBE": 3.73, "HSE06": 4.2}, {"member": "Al", "r2SCAN": 4.99, "PBEsol": 4.12, "RPBE": 4.56, "HSE06": 5.62}, {"member": "Si", "r2SCAN": 3.63, "PBEsol": 2.9, "RPBE": 3.39, "HSE06": 3.91}, {"member": "Sc", "note": "In r²SCAN the peak is a later one. The stress has a first peak of 3.16 GPa at a strain of 22.8%, where the guest probably rearranges, and then climbs higher. HSE06's estimate is rough, since on its coarser k-mesh the same estimate of r²SCAN's own stress is 16% off. In r²SCAN the structure changes abruptly, or the stress dips, just past 22.8% strain and 3.16 GPa, so its highest stress may be another form's. The functionals peak at very different strains, so they may not fail in the same way.", "r2SCAN": 3.52, "PBEsol": 2.68, "RPBE": 3.19, "HSE06": 3.75}, {"member": "Mn", "note": "The peak is far out, so a distortion that the path forbids may well set in much earlier.", "r2SCAN": 4.53, "PBEsol": 3.58, "RPBE": 4.15, "HSE06": 5.16}, {"member": "Fe", "note": "HSE06's estimate is rough, since on its coarser k-mesh the same estimate of r²SCAN's own stress is 6% off. In PBEsol the cell's moment is 3.0 μB with no load and 3.0 at the highest stress, where r²SCAN starts with 5.0, so it may follow another magnetic state. HSE06 ended with another total moment than r²SCAN's, so its value may be another state's.", "r2SCAN": 4.52, "PBEsol": 3.54, "RPBE": 4.05, "HSE06": 5.55}, {"member": "Ga", "note": "HSE06's estimate is rough, since on its coarser k-mesh the same estimate of r²SCAN's own stress is 6% off.", "r2SCAN": 4.96, "PBEsol": 4.15, "RPBE": 4.55, "HSE06": 5.76}, {"member": "Ge", "r2SCAN": 3.89, "PBEsol": 3.1, "RPBE": 3.67, "HSE06": 4.16}, {"member": "Y", "note": "In r²SCAN the peak is a later one. The stress has a first peak of 2.31 GPa at a strain of 16.6%, where the guest probably rearranges, and then climbs higher. In RPBE the peak is a later one. The stress has a first peak of 2.49 GPa at a strain of 19.2%, where the guest probably rearranges, and then climbs higher. In r²SCAN the structure changes abruptly, or the stress dips, just past 16.6% strain and 2.31 GPa, so its highest stress may be another form's. In RPBE the structure changes abruptly, or the stress dips, just past 19.2% strain and 2.49 GPa, so its highest stress may be another form's. In PBEsol the pure host peaks at a very different strain, so the change may compare unlike ways of failing. The functionals peak at very different strains, so they may not fail in the same way.", "r2SCAN": 3.28, "PBEsol": 2.06, "RPBE": 3.03, "HSE06": 3.84}, {"member": "Cd", "note": "The peak is far out, so a distortion that the path forbids may well set in much earlier.", "r2SCAN": 4.4, "PBEsol": 3.71, "RPBE": 4.1, "HSE06": 5.06}, {"member": "Sn", "note": "HSE06's estimate is rough, since on its coarser k-mesh the same estimate of r²SCAN's own stress is 26% off. The peak is far out, so a distortion that the path forbids may well set in much earlier.", "r2SCAN": 3.6, "PBEsol": 2.71, "RPBE": 3.41, "HSE06": 3.98}], "agreement": {"margin": 0.2, "all methods": {"on_each_member's_sign": {"agree": 14, "disagree": 0}, "on_each_pair's_order": {"agree": 68, "disagree": 0, "too_close_to_tell": 23}}, "PBEsol against r2SCAN": {"on_each_member's_sign": {"agree": 14, "disagree": 0}, "on_each_pair's_order": {"agree": 76, "disagree": 0, "too_close_to_tell": 15}, "mean_difference": -0.837, "mean_absolute_difference_as_percent_of_the_mean_size": 20.4, "mean_absolute_difference_in_changes_between_members_as_percent_of_their_mean_size": 18.9}, "RPBE against r2SCAN": {"on_each_member's_sign": {"agree": 14, "disagree": 0}, "on_each_pair's_order": {"agree": 75, "disagree": 0, "too_close_to_tell": 16}, "mean_difference": -0.336, "mean_absolute_difference_as_percent_of_the_mean_size": 8.2, "mean_absolute_difference_in_changes_between_members_as_percent_of_their_mean_size": 15.0}, "HSE06 against r2SCAN": {"on_each_member's_sign": {"agree": 14, "disagree": 0}, "on_each_pair's_order": {"agree": 72, "disagree": 0, "too_close_to_tell": 19}, "mean_difference": 0.481, "mean_absolute_difference_as_percent_of_the_mean_size": 11.7, "mean_absolute_difference_in_changes_between_members_as_percent_of_their_mean_size": 34.5}}}, {"quantity": "the peak stress's change from the pure host's, in per cent", "methods_and_checks": ["The ideal strength is the first peak of the true stress against the engineering strain, along a path that keeps the cell's periodicity and the symmetry that the load leaves. It is an upper bound for a crystal with no defects, and real ones usually fail far below it. But where a guest's first peak comes at under 65% of the strain of the pure host's, its path is followed on, and a clearly higher peak is given in its place, unless the cell keeps a strain of over 5% along the load, or a change in energy of over 0.2 eV, once it's unloaded from there. Each functional followed its own path in VASP 6.6.1 (a patched build), but any value of HSE06's is an estimate from a single point. Earlier instabilities were tested only in the pure host. Values of this sort haven't been checked against measurements."], "members": [{"member": "Be", "r2SCAN": 3.9, "PBEsol": 4.8, "RPBE": 3.2}, {"member": "B", "r2SCAN": -7.6, "PBEsol": -8.0, "RPBE": -12.3}, {"member": "C", "note": "HSE06's estimate is rough, since on its coarser k-mesh the same estimate of r²SCAN's own stress is 20% off. In r²SCAN the structure changes abruptly, or the stress dips, just past 3.0% strain and 0.16 GPa, so its highest stress may be another form's. In PBEsol the structure changes abruptly, or the stress dips, just past 35.0% strain and 1.92 GPa, so its highest stress may be another form's. The guest's cell distorts with no load, and only one of that distortion's orientations to the load was followed.", "r2SCAN": -42.6, "PBEsol": -48.9, "RPBE": -45.6}, {"member": "Mg", "r2SCAN": -16.5, "PBEsol": -19.0, "RPBE": -15.5}, {"member": "Al", "r2SCAN": 5.0, "PBEsol": 3.6, "RPBE": 3.4}, {"member": "Si", "r2SCAN": -23.6, "PBEsol": -27.1, "RPBE": -23.0}, {"member": "Sc", "note": "In r²SCAN the peak is a later one. The stress has a first peak of 3.16 GPa at a strain of 22.8%, where the guest probably rearranges, and then climbs higher. HSE06's estimate is rough, since on its coarser k-mesh the same estimate of r²SCAN's own stress is 16% off. In r²SCAN the structure changes abruptly, or the stress dips, just past 22.8% strain and 3.16 GPa, so its highest stress may be another form's. The functionals peak at very different strains, so they may not fail in the same way.", "r2SCAN": -26.1, "PBEsol": -32.7, "RPBE": -27.7}, {"member": "Mn", "note": "The peak is far out, so a distortion that the path forbids may well set in much earlier.", "r2SCAN": -4.8, "PBEsol": -10.0, "RPBE": -5.8}, {"member": "Fe", "note": "HSE06's estimate is rough, since on its coarser k-mesh the same estimate of r²SCAN's own stress is 6% off. In PBEsol the cell's moment is 3.0 μB with no load and 3.0 at the highest stress, where r²SCAN starts with 5.0, so it may follow another magnetic state. HSE06 ended with another total moment than r²SCAN's, so its value may be another state's.", "r2SCAN": -4.8, "PBEsol": -10.9, "RPBE": -8.1}, {"member": "Ga", "note": "HSE06's estimate is rough, since on its coarser k-mesh the same estimate of r²SCAN's own stress is 6% off.", "r2SCAN": 4.3, "PBEsol": 4.4, "RPBE": 3.3}, {"member": "Ge", "r2SCAN": -18.3, "PBEsol": -22.1, "RPBE": -16.7}, {"member": "Y", "note": "In r²SCAN the peak is a later one. The stress has a first peak of 2.31 GPa at a strain of 16.6%, where the guest probably rearranges, and then climbs higher. In RPBE the peak is a later one. The stress has a first peak of 2.49 GPa at a strain of 19.2%, where the guest probably rearranges, and then climbs higher. In r²SCAN the structure changes abruptly, or the stress dips, just past 16.6% strain and 2.31 GPa, so its highest stress may be another form's. In RPBE the structure changes abruptly, or the stress dips, just past 19.2% strain and 2.49 GPa, so its highest stress may be another form's. In PBEsol the pure host peaks at a very different strain, so the change may compare unlike ways of failing. The functionals peak at very different strains, so they may not fail in the same way.", "r2SCAN": -30.9, "PBEsol": -48.1, "RPBE": -31.3}, {"member": "Cd", "note": "The peak is far out, so a distortion that the path forbids may well set in much earlier.", "r2SCAN": -7.4, "PBEsol": -6.7, "RPBE": -7.1}, {"member": "Sn", "note": "HSE06's estimate is rough, since on its coarser k-mesh the same estimate of r²SCAN's own stress is 26% off. The peak is far out, so a distortion that the path forbids may well set in much earlier.", "r2SCAN": -24.2, "PBEsol": -31.9, "RPBE": -22.7}], "agreement": {"margin": 2.0, "all methods": {"on_each_member's_sign": {"agree": 14, "disagree": 0}, "on_each_pair's_order": {"agree": 78, "disagree": 3, "too_close_to_tell": 10}}, "PBEsol against r2SCAN": {"on_each_member's_sign": {"agree": 14, "disagree": 0}, "on_each_pair's_order": {"agree": 78, "disagree": 3, "too_close_to_tell": 10}, "mean_difference": -4.21, "mean_absolute_difference_as_percent_of_the_mean_size": 28.4, "mean_absolute_difference_in_changes_between_members_as_percent_of_their_mean_size": 29.8}, "RPBE against r2SCAN": {"on_each_member's_sign": {"agree": 14, "disagree": 0}, "on_each_pair's_order": {"agree": 81, "disagree": 0, "too_close_to_tell": 10}, "mean_difference": -0.879, "mean_absolute_difference_as_percent_of_the_mean_size": 10.1, "mean_absolute_difference_in_changes_between_members_as_percent_of_their_mean_size": 12.8}}}]}